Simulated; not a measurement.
{"subject": "A substitution in water: the Ge–O bond of Ge(OH)₃–OH, attacked in water by H₃O⁺ (hydrolysis), with 3 further water molecules", "context": "The molecule can be a dissolved product of etching. The etchant is met in acid baths. Clusters and etchants are crossed systematically, so this needn't be a workable etch, and one step's rate isn't a film's etch rate.", "cluster_smiles": "[OH][Ge:1]([OH])([OH])[OH:2]", "etchant_smiles": "[OH3+:3]", "numbered_atoms": "1 is the centre, 2 leaves it, and 3 or an atom like it attacks. Protons on N, O, S and halogens are free to move, so the names are of the starting forms.", "total_charge": 1, "method": {"search": "A learned potential (OrbMol-v2), with a correction for the solvent that we fitted to DFT, searched at random for the complexes, intermediates and saddles, with protons passing directly or by way of the other molecules. It kept only paths on which the named etchant breaks the named bond, though a water may bind the centre too, and which leave the cluster's other bonds whole. So an attack by another of the molecules, on another bond or on a capping group may be faster. Most of that search ran on a quicker network that we taught to copy the potential, which then refined the lowest. All structures are closed shells, so no path by way of radicals, or of the solid's own electrons and holes, was searched.", "structures_and_vibrations": "B3LYP-D4 in PySCF, in a C-PCM continuum of water with SMD's radii (but at least 2 Å for metals), then converged the lowest candidates, followed each saddle downhill to both its ends by relaxations in short steps, and gave the vibrations, by differences of its forces. Its basis is def2-SVP on H to F, and def2-TZVP on heavier atoms without the main groups' f functions, with diffuse functions on N, chalcogens and halogens. Every structure, vibration and energy here is from DFT or beyond. ", "energies": "Final energies are single points by PySCF, in the def2-TZVPD basis with density fitting, in SMD's continuum of water at 25 °C, with SMD18's radii for Br and I and at least 2 Å for each metal. Elements past Kr have def2's scalar-relativistic core potentials, and there is no other relativity, no spin–orbit coupling and no counterpoise correction. The second continuum is C-PCM, with 1.2 times the van der Waals radii (1.32 Å for H, and at least 2.4 Å for metals) and no surface tensions. The values in a vacuum are on the same structures. There most ions with two or more negative charges don't bind their last electrons, which only the basis holds in.", "charges_and_bond_orders": "Charges, Wiberg's bond orders (both in intrinsic atomic orbitals) and frontier levels are ωB97M-V's in SMD. Atoms are numbered by their lines in that point's own structure, and angles are in degrees.", "free_energies": "A free energy adds to each method's energy the zero-point and thermal terms of a rigid rotor and harmonic oscillator, with Grimme's free-rotor entropy for soft modes, at 1 mol/L. Each state is the lowest arrangement that was found for it, with no symmetry number or entropy of conformers, so values are for one bond. Changes of conformer and of hydrogen bonds, the moves of protons away from an intermediate's centre or within the reactants' and products' complexes, and a metal's uptake of water are all taken to be fast.", "barriers_and_rates": "The barrier is the largest rise in free energy along the path, from the separate reactants, their complex, or any intermediate that is reached before that rise's top. B3LYP-D4, with estimated thermal terms, judges which minima off the path are so reached. But where such a minimum seemed deep enough to raise the barrier, and its way in lay within about 30 kJ/mol of that top, ωB97M-V at 25 °C settles it for all methods. Every method's barrier is along the path that is lowest by ωB97M-V, which needn't be its own lowest. Rates are Eyring's, with no tunnelling or recrossing. The continuum is that of pure water at 25 °C at every temperature, which is a rough stand-in for a hot or concentrated bath, and its own entropy is counted in the energy. Bringing molecules together costs a gas's entropy here, so a barrier from the separate reactants probably grows too fast with temperature, by roughly 15 kJ/mol in 100 K, and these rates give no reliable activation energy."}, "known_errors": "These calculations missed their check against measurements, in every method. On 31 measured rates of molecules in water, ωB97M-V's barriers are 13 kJ/mol (17%) off on average, which is over a hundredfold in rate. It orders 49 of 53 clearly different pairs of molecules' rates rightly, but its differences are about as far off as the measured ones are large. Against 19 etch rates of Si, Ge and their compounds, each taken as one site's barrier, it's 27 kJ/mol (30%) off, and orders only 16 of 21 clear pairs rightly, so it doesn't predict selectivities. Its 22 activation energies are 30 kJ/mol (51%) too low on average. No molecule tested an oxidation, fluoride's attack on Si, or any bond of Si or Ge but Si–O, and nothing tested HfO₂, ZrO₂, a low-k film or any III–V compound but AlN. H₃O⁺ has to stay beside the bond, and one of its own few waters attacks, so its barrier is probably higher than in a bath. Water's own path also runs in such a bath, so a barrier above water's doesn't mean that this etchant slows the step. In our own tests, three new searches in place of the one, with an earlier and less thorough way of following them up, moved 102 barriers by 4 kJ/mol (6%) on average, 13 of them by over 10, and by at most 26. Converging and vibrating the structures again in a triple-zeta basis on every atom moved 21 smaller cases' barriers by 1.2 kJ/mol (1.4%) on average, and by at most 4. The forces leave out the grid's response. Adding it, on a finer grid, moved 34 structures' free energies by 0.3 kJ/mol on average (0.4% of a typical barrier), and by at most 3.", "separate_reactants": {"about": "The zero of every level is the cluster alone at 1 mol/L, and the etchant together with its waters at 1 mol/L, each in the continuum.", "cluster": {"centre": "Ge2", "centre's_charge": 1.8, "centre's_neighbours": [{"atoms": "Ge2–O5", "group": "OH, which leaves", "length_ang": 1.774, "bond_order": 0.78, "charge": -0.87, "hydrogen_bonds_accepted": 0}, {"atoms": "Ge2–O1", "group": "OH", "length_ang": 1.774, "bond_order": 0.78, "charge": -0.87, "hydrogen_bonds_accepted": 0, "angle_from_the_leaving_atom": 101}, {"atoms": "Ge2–O3", "group": "OH", "length_ang": 1.774, "bond_order": 0.78, "charge": -0.87, "hydrogen_bonds_accepted": 0, "angle_from_the_leaving_atom": 114}, {"atoms": "Ge2–O4", "group": "OH", "length_ang": 1.774, "bond_order": 0.78, "charge": -0.87, "hydrogen_bonds_accepted": 0, "angle_from_the_leaving_atom": 114}], "highest_filled_eV": -11.52, "lowest_empty_eV": 0.446}, "etchant_with_its_waters": {"molecules": "H₃O⁺ + 3 H₂O", "highest_filled_eV": -12.24, "imaginary_modes_counted_as_real_per_cm": ["30i"]}}, "mechanism": "associative: the centre takes a new group, and the bond breaks afterwards", "lowest_path_found": [{"point": "the reactants' complex", "molecules": "GeH₄O₄ + H₃O⁺ + 3 H₂O", "energy_without_thermal_terms_by_ωB97M-V_kJ_per_mol": -39.5, "centre": "Ge2", "centre's_charge": 1.81, "centre's_neighbours": [{"atoms": "Ge2–O5", "group": "OH, which leaves", "length_ang": 1.783, "bond_order": 0.74, "charge": -0.84, "hydrogen_bonds_accepted": 1}, {"atoms": "Ge2–O1", "group": "OH", "length_ang": 1.787, "bond_order": 0.73, "charge": -0.84, "hydrogen_bonds_accepted": 1, "angle_from_the_leaving_atom": 105}, {"atoms": "Ge2–O3", "group": "OH", "length_ang": 1.771, "bond_order": 0.79, "charge": -0.86, "hydrogen_bonds_accepted": 0, "angle_from_the_leaving_atom": 113}, {"atoms": "Ge2–O4", "group": "OH", "length_ang": 1.753, "bond_order": 0.83, "charge": -0.87, "hydrogen_bonds_accepted": 0, "angle_from_the_leaving_atom": 109}]}, {"point": "saddle 1", "what": "Between the two ends of its descents, Ge2–O9 forms and H13 moves from O8 to O5.", "unstable_mode_per_cm": "376i", "that_mode_mostly_changes": ["O5–H13", "O8–H13"], "free_energy_at_25_C_kJ_per_mol": {"ωB97M-V": 45.8, "PBE0-D3(BJ)": 45.5, "r²SCAN-D4": 36.8, "LC-ωPBE-D3(BJ)": 50.8, "ωB97M-V in C-PCM": 44.7}, "energy_without_thermal_terms_by_ωB97M-V_kJ_per_mol": -22.8, "centre": "Ge2", "centre's_charge": 1.75, "centre's_neighbours": [{"atoms": "Ge2–O5", "group": "OH, which leaves", "length_ang": 1.875, "bond_order": 0.56, "charge": -0.76, "hydrogen_bonds_accepted": 1}, {"atoms": "Ge2–O1", "group": "OH", "length_ang": 1.789, "bond_order": 0.74, "charge": -0.84, "hydrogen_bonds_accepted": 1, "angle_from_the_leaving_atom": 96}, {"atoms": "Ge2–O3", "group": "OH", "length_ang": 1.782, "bond_order": 0.77, "charge": -0.87, "hydrogen_bonds_accepted": 0, "angle_from_the_leaving_atom": 92}, {"atoms": "Ge2–O4", "group": "OH", "length_ang": 1.781, "bond_order": 0.77, "charge": -0.87, "hydrogen_bonds_accepted": 0, "angle_from_the_leaving_atom": 90}, {"atoms": "Ge2–O9", "group": "OH₂", "length_ang": 2.176, "bond_order": 0.3, "charge": -0.7, "hydrogen_bonds_accepted": 0, "angle_from_the_leaving_atom": 176}], "other_changing_bonds": [{"atoms": "O5–H13", "length_ang": 1.252, "bond_order": 0.38}, {"atoms": "O8–H13", "length_ang": 1.165, "bond_order": 0.46}]}, {"point": "intermediate 1", "what": "an adduct", "molecules": "GeH₇O₅⁺ + 3 H₂O", "free_energy_at_25_C_kJ_per_mol": {"ωB97M-V": 41.2, "PBE0-D3(BJ)": 45.4, "r²SCAN-D4": 35.4, "LC-ωPBE-D3(BJ)": 49.5, "ωB97M-V in C-PCM": 46.6}, "energy_without_thermal_terms_by_ωB97M-V_kJ_per_mol": -36.1, "centre": "Ge2", "centre's_charge": 1.76, "centre's_neighbours": [{"atoms": "Ge2–O5", "group": "OH₂, which leaves", "length_ang": 2.039, "bond_order": 0.4, "charge": -0.69, "hydrogen_bonds_accepted": 0}, {"atoms": "Ge2–O1", "group": "OH", "length_ang": 1.778, "bond_order": 0.78, "charge": -0.86, "hydrogen_bonds_accepted": 0, "angle_from_the_leaving_atom": 92}, {"atoms": "Ge2–O3", "group": "OH", "length_ang": 1.771, "bond_order": 0.79, "charge": -0.86, "hydrogen_bonds_accepted": 0, "angle_from_the_leaving_atom": 94}, {"atoms": "Ge2–O4", "group": "OH", "length_ang": 1.793, "bond_order": 0.72, "charge": -0.84, "hydrogen_bonds_accepted": 1, "angle_from_the_leaving_atom": 88}, {"atoms": "Ge2–O9", "group": "OH₂", "length_ang": 1.967, "bond_order": 0.44, "charge": -0.68, "hydrogen_bonds_accepted": 0, "angle_from_the_leaving_atom": 175}]}, {"point": "saddle 2", "what": "Between the two ends of its descents, Ge2–O5 breaks and H16 moves from O6 to O8.", "unstable_mode_per_cm": "429i", "that_mode_mostly_changes": ["O6–H16", "O8–H16"], "free_energy_at_25_C_kJ_per_mol": {"ωB97M-V": 45.9, "PBE0-D3(BJ)": 45.6, "r²SCAN-D4": 37.0, "LC-ωPBE-D3(BJ)": 50.9, "ωB97M-V in C-PCM": 45.5}, "energy_without_thermal_terms_by_ωB97M-V_kJ_per_mol": -21.6, "centre": "Ge2", "centre's_charge": 1.75, "centre's_neighbours": [{"atoms": "Ge2–O5", "group": "OH₂, which leaves", "length_ang": 2.172, "bond_order": 0.31, "charge": -0.7, "hydrogen_bonds_accepted": 0}, {"atoms": "Ge2–O1", "group": "OH", "length_ang": 1.783, "bond_order": 0.76, "charge": -0.87, "hydrogen_bonds_accepted": 0, "angle_from_the_leaving_atom": 85}, {"atoms": "Ge2–O3", "group": "OH", "length_ang": 1.781, "bond_order": 0.77, "charge": -0.86, "hydrogen_bonds_accepted": 0, "angle_from_the_leaving_atom": 90}, {"atoms": "Ge2–O4", "group": "OH", "length_ang": 1.785, "bond_order": 0.74, "charge": -0.84, "hydrogen_bonds_accepted": 1, "angle_from_the_leaving_atom": 87}, {"atoms": "Ge2–O6", "group": "OH", "length_ang": 1.88, "bond_order": 0.55, "charge": -0.76, "hydrogen_bonds_accepted": 1, "angle_from_the_leaving_atom": 177}], "other_changing_bonds": [{"atoms": "O6–H16", "length_ang": 1.248, "bond_order": 0.38}, {"atoms": "O8–H16", "length_ang": 1.171, "bond_order": 0.45}]}, {"point": "the products' complex", "molecules": "GeH₄O₄ + H₃O⁺ + 3 H₂O", "energy_without_thermal_terms_by_ωB97M-V_kJ_per_mol": -39.1, "centre": "Ge2", "centre's_charge": 1.81, "centre's_neighbours": [{"atoms": "Ge2–O5", "group": "OH₃, which leaves", "length_ang": 4.235, "bond_order": 0, "charge": -0.61, "hydrogen_bonds_accepted": 0}, {"atoms": "Ge2–O1", "group": "OH", "length_ang": 1.758, "bond_order": 0.82, "charge": -0.88, "hydrogen_bonds_accepted": 0}, {"atoms": "Ge2–O3", "group": "OH", "length_ang": 1.782, "bond_order": 0.74, "charge": -0.84, "hydrogen_bonds_accepted": 1}, {"atoms": "Ge2–O4", "group": "OH", "length_ang": 1.781, "bond_order": 0.74, "charge": -0.83, "hydrogen_bonds_accepted": 1}, {"atoms": "Ge2–O6", "group": "OH", "length_ang": 1.772, "bond_order": 0.79, "charge": -0.87, "hydrogen_bonds_accepted": 0}]}], "barrier": {"range_over_the_methods_kJ_per_mol": 13.9, "that_range_as_percent_of_ωB97M-V's_barrier": 30, "by_ωB97M-V_it_runs": "from the separate reactants to saddle 2", "its_parts_by_ωB97M-V_kJ_per_mol": {"energy_in_a_vacuum": -58.3, "the_continuum": 36.7, "zero_point_energy": 8.8, "thermal_enthalpy": -5.8, "minus_T_times_entropy": 64.5}, "the_same_rise_by_the_structures'_B3LYP-D4_kJ_per_mol": 44.8}, "rates": [{"celsius": 25, "barrier_by_ωB97M-V_kJ_per_mol": 45.9, "log10_of_the_rate_per_second_with_1_mol_per_L_of_etchant": {"ωB97M-V": 4.7, "PBE0-D3(BJ)": 4.8, "r²SCAN-D4": 6.3, "LC-ωPBE-D3(BJ)": 3.9, "ωB97M-V in C-PCM": 4.6}, "log10_of_the_dilute_rate_constant_from_the_separate_reactants_by_ωB97M-V_L_per_mol_s": 4.7}, {"celsius": 80, "barrier_by_ωB97M-V_kJ_per_mol": 57.5, "log10_of_the_rate_per_second_with_1_mol_per_L_of_etchant": {"ωB97M-V": 4.4, "PBE0-D3(BJ)": 4.4, "r²SCAN-D4": 5.7, "LC-ωPBE-D3(BJ)": 3.6, "ωB97M-V in C-PCM": 4.3}}, {"celsius": 160, "barrier_by_ωB97M-V_kJ_per_mol": 74.4, "log10_of_the_rate_per_second_with_1_mol_per_L_of_etchant": {"ωB97M-V": 4.0, "PBE0-D3(BJ)": 4.0, "r²SCAN-D4": 5.1, "LC-ωPBE-D3(BJ)": 3.4, "ωB97M-V in C-PCM": 4.0}}], "another_path": {"mechanism": "associative: the centre takes a new group, and the bond breaks afterwards", "points": ["the reactants' complex", "saddle 1", "intermediate 1", {"point": "saddle 3", "what": "Between the two ends of its descents, H21 moves from O9 to O7.", "unstable_mode_per_cm": "402i", "that_mode_mostly_changes": ["O9–H21", "O7–H21"], "free_energy_at_25_C_kJ_per_mol": {"ωB97M-V": 40.4, "PBE0-D3(BJ)": 39.4, "r²SCAN-D4": 30.8, "LC-ωPBE-D3(BJ)": 44.8, "ωB97M-V in C-PCM": 38.5}, "energy_without_thermal_terms_by_ωB97M-V_kJ_per_mol": -23.0, "note": "By ωB97M-V, with the thermal terms, it lies under a neighbouring minimum, and so is no barrier from that side.", "centre": "Ge2", "centre's_charge": 1.75, "centre's_neighbours": [{"atoms": "Ge2–O5", "group": "OH₂, which leaves", "length_ang": 2.129, "bond_order": 0.33, "charge": -0.69, "hydrogen_bonds_accepted": 0}, {"atoms": "Ge2–O1", "group": "OH", "length_ang": 1.782, "bond_order": 0.77, "charge": -0.87, "hydrogen_bonds_accepted": 0, "angle_from_the_leaving_atom": 86}, {"atoms": "Ge2–O3", "group": "OH", "length_ang": 1.789, "bond_order": 0.75, "charge": -0.87, "hydrogen_bonds_accepted": 0, "angle_from_the_leaving_atom": 83}, {"atoms": "Ge2–O4", "group": "OH", "length_ang": 1.787, "bond_order": 0.74, "charge": -0.84, "hydrogen_bonds_accepted": 1, "angle_from_the_leaving_atom": 90}, {"atoms": "Ge2–O9", "group": "OH", "length_ang": 1.889, "bond_order": 0.55, "charge": -0.77, "hydrogen_bonds_accepted": 1, "angle_from_the_leaving_atom": 179}], "other_changing_bonds": [{"atoms": "O7–H21", "length_ang": 1.163, "bond_order": 0.46}, {"atoms": "O9–H21", "length_ang": 1.257, "bond_order": 0.37}]}, {"point": "intermediate 2", "what": "an adduct", "molecules": "GeH₆O₅ + H₃O⁺ + 2 H₂O", "free_energy_at_25_C_kJ_per_mol": {"ωB97M-V": 42.7, "PBE0-D3(BJ)": 44.4, "r²SCAN-D4": 37.3, "LC-ωPBE-D3(BJ)": 50.2, "ωB97M-V in C-PCM": 43.7}, "energy_without_thermal_terms_by_ωB97M-V_kJ_per_mol": -28.6, "centre": "Ge2", "centre's_charge": 1.75, "centre's_neighbours": [{"atoms": "Ge2–O5", "group": "OH₂, which leaves", "length_ang": 2.258, "bond_order": 0.24, "charge": -0.7, "hydrogen_bonds_accepted": 0}, {"atoms": "Ge2–O1", "group": "OH", "length_ang": 1.797, "bond_order": 0.72, "charge": -0.84, "hydrogen_bonds_accepted": 1, "angle_from_the_leaving_atom": 83}, {"atoms": "Ge2–O3", "group": "OH", "length_ang": 1.786, "bond_order": 0.76, "charge": -0.87, "hydrogen_bonds_accepted": 0, "angle_from_the_leaving_atom": 79}, {"atoms": "Ge2–O4", "group": "OH", "length_ang": 1.774, "bond_order": 0.78, "charge": -0.88, "hydrogen_bonds_accepted": 0, "angle_from_the_leaving_atom": 82}, {"atoms": "Ge2–O9", "group": "OH", "length_ang": 1.845, "bond_order": 0.63, "charge": -0.83, "hydrogen_bonds_accepted": 1, "angle_from_the_leaving_atom": 179}]}, {"point": "saddle 4", "what": "Between the two ends of its descents, Ge2–O5 breaks.", "unstable_mode_per_cm": "82i", "that_mode_mostly_changes": ["Ge2–O5"], "free_energy_at_25_C_kJ_per_mol": {"ωB97M-V": 48.8, "PBE0-D3(BJ)": 48.5, "r²SCAN-D4": 42.4, "LC-ωPBE-D3(BJ)": 55.6, "ωB97M-V in C-PCM": 49.5}, "energy_without_thermal_terms_by_ωB97M-V_kJ_per_mol": -25.2, "centre": "Ge2", "centre's_charge": 1.76, "centre's_neighbours": [{"atoms": "Ge2–O5", "group": "OH₂, which leaves", "length_ang": 2.419, "bond_order": 0.18, "charge": -0.72, "hydrogen_bonds_accepted": 0}, {"atoms": "Ge2–O1", "group": "OH", "length_ang": 1.779, "bond_order": 0.78, "charge": -0.86, "hydrogen_bonds_accepted": 0, "angle_from_the_leaving_atom": 78}, {"atoms": "Ge2–O3", "group": "OH", "length_ang": 1.793, "bond_order": 0.73, "charge": -0.83, "hydrogen_bonds_accepted": 1, "angle_from_the_leaving_atom": 79}, {"atoms": "Ge2–O4", "group": "OH", "length_ang": 1.791, "bond_order": 0.73, "charge": -0.81, "hydrogen_bonds_accepted": 1, "angle_from_the_leaving_atom": 78}, {"atoms": "Ge2–O9", "group": "OH", "length_ang": 1.811, "bond_order": 0.7, "charge": -0.84, "hydrogen_bonds_accepted": 1, "angle_from_the_leaving_atom": 174}], "other_imaginary_modes_counted_as_real_per_cm": ["28i"]}, "the products' complex"], "barrier_at_25_C_kJ_per_mol": {"ωB97M-V": 48.8, "PBE0-D3(BJ)": 48.5, "r²SCAN-D4": 42.4, "LC-ωPBE-D3(BJ)": 55.6, "ωB97M-V in C-PCM": 49.5}}, "other_saddles_or_held_points": {"about": "These are the structures' own B3LYP-D4 energies, with no thermal terms, above the reactants' complex. None is on the paths above.", "list": [{"between": ["the reactants' complex", "an adduct"], "is_a_saddle": true, "energy_kJ_per_mol": 23.2, "changing_bonds_ang": ["Ge–O 2.58"]}, {"between": ["intermediate 1", "an adduct"], "is_a_saddle": true, "energy_kJ_per_mol": 28.0, "changing_bonds_ang": ["O–H 1.25", "O–H 1.17"]}]}, "starts_in_the_search": 10141, "series": ["Ge(OH)₃ bound to a bridge or a halogen, in which what changes is the group that leaves", "Ge(OH)₃–OH with each etchant"], "structures_ang": {"the separate cluster": ["O -1.188 -0.665 1.137", "Ge -0.001 0.001 0.000", "O -0.141 1.752 -0.248", "O -0.185 -0.582 -1.666", "O 1.512 -0.502 0.778", "H -2.104 -0.480 0.869", "H -0.057 2.251 0.581", "H -0.133 -1.550 -1.727", "H 2.297 -0.224 0.277"], "the reactants' complex": ["O -0.996 -0.578 -1.770", "Ge 0.786 -0.448 -1.736", "O 1.522 -0.917 -3.278", "O 1.591 -1.487 -0.576", "O 1.109 1.253 -1.307", "O -2.493 0.470 0.254", "O -0.754 0.484 2.112", "O 0.330 -1.892 1.846", "O 1.136 1.989 1.322", "H -1.315 -1.432 -2.106", "H 1.208 -0.380 -4.024", "H 1.111 -1.603 0.280", "H -1.481 0.516 1.375", "H -1.998 0.117 -0.526", "H -2.795 1.355 -0.003", "H 0.635 1.887 -1.871", "H -0.358 -0.444 2.077", "H 0.001 1.133 1.823", "H 0.961 -2.135 2.545", "H -0.311 -2.622 1.814", "H 0.943 2.937 1.398", "H 1.166 1.797 0.352"], "saddle 1": ["O 0.746 -0.618 -0.273", "Ge -0.292 0.682 -0.928", "O -0.110 1.175 -2.631", "O -1.644 1.259 0.078", "O 0.776 2.103 -0.332", "O 1.459 -0.291 2.360", "O -0.723 -3.009 -0.382", "O 1.322 2.255 2.017", "O -1.576 -0.883 -1.727", "H 0.348 -1.515 -0.312", "H -0.528 0.534 -3.226", "H -2.383 0.632 0.116", "H 1.048 2.215 0.885", "H 2.359 -0.620 2.508", "H 1.251 -0.495 1.414", "H 1.578 2.246 -0.859", "H -1.130 -3.321 0.442", "H -0.467 -3.809 -0.868", "H 0.575 2.633 2.513", "H 1.400 1.271 2.283", "H -1.488 -1.756 -1.259", "H -2.523 -0.688 -1.819"], "intermediate 1": ["O -0.840 0.930 1.120", "Ge 0.261 1.260 -0.237", "O 0.632 2.932 -0.687", "O 1.116 -0.069 -1.084", "O -1.237 1.067 -1.607", "O 1.646 -0.987 2.292", "O -2.128 -1.327 -1.217", "O 0.114 -2.238 0.293", "O 1.678 1.287 1.126", "H -1.739 0.715 0.824", "H 0.154 3.220 -1.482", "H 0.810 -0.172 -2.001", "H -1.671 0.142 -1.507", "H 1.203 -0.953 3.155", "H -1.947 1.730 -1.555", "H 1.058 -1.531 1.715", "H -2.956 -1.351 -0.712", "H -1.452 -1.735 -0.627", "H 0.404 -3.135 0.065", "H 0.613 -1.636 -0.305", "H 1.710 0.393 1.647", "H 2.572 1.458 0.783"], "saddle 2": ["O -2.177 0.336 -0.115", "Ge -0.750 -0.415 0.646", "O -0.963 -1.646 1.916", "O 0.872 -0.111 -0.033", "O -0.962 -1.949 -0.877", "O -0.539 0.973 1.897", "O 1.589 -2.396 -1.479", "O 0.058 3.172 1.088", "O 1.254 2.387 -1.058", "H -2.477 -0.171 -0.885", "H -1.086 -2.541 1.563", "H 1.235 -0.850 -0.570", "H -1.585 -2.679 -0.726", "H 1.882 -2.372 -2.405", "H -1.277 1.042 2.524", "H -0.237 2.119 1.507", "H 2.135 -3.073 -1.048", "H -0.094 -2.342 -1.160", "H 0.545 2.980 0.211", "H 0.700 3.588 1.688", "H 1.146 1.432 -0.820", "H 0.731 2.516 -1.864"], "the products' complex": ["O 0.740 0.522 -2.020", "Ge 0.234 -1.105 -1.587", "O 1.263 -1.656 -0.241", "O -1.444 -1.251 -1.009", "O -0.237 1.321 1.852", "O 0.371 -2.158 -3.005", "O -2.063 -0.421 1.519", "O -0.222 2.580 -0.452", "O 1.969 0.065 1.748", "H 0.386 1.235 -1.434", "H 1.095 -2.575 0.026", "H -2.108 -1.032 -1.685", "H 0.669 0.818 1.862", "H -0.981 0.607 1.759", "H -0.252 1.861 0.999", "H 1.224 -2.066 -3.462", "H -1.985 -1.177 2.122", "H -1.882 -0.780 0.616", "H 0.355 3.362 -0.483", "H -1.095 2.893 -0.745", "H 2.185 -0.424 2.557", "H 1.780 -0.620 1.060"], "saddle 3": ["O -1.852 -2.076 0.293", "Ge -0.446 -1.002 0.081", "O 1.124 -1.664 -0.464", "O -0.674 0.770 0.081", "O -0.887 -1.053 -2.001", "O 1.438 2.229 1.018", "O 1.767 0.349 2.744", "O -1.674 1.444 -2.453", "O -0.079 -0.988 1.934", "H -2.234 -2.321 -0.565", "H 1.690 -1.866 0.299", "H -1.018 1.133 -0.765", "H -0.113 -1.309 -2.533", "H -1.208 -0.181 -2.361", "H 1.764 1.134 2.088", "H 0.677 1.769 0.582", "H 2.611 -0.120 2.627", "H 2.125 2.298 0.337", "H -2.616 1.642 -2.577", "H -1.199 2.017 -3.077", "H 0.902 -0.335 2.373", "H -0.098 -1.869 2.341"], "intermediate 2": ["O -1.262 -0.959 1.115", "Ge -0.266 -1.294 -0.342", "O -0.683 -2.739 -1.305", "O 1.422 -0.747 -0.317", "O 0.572 -2.931 0.968", "O -1.006 1.642 1.962", "O -0.504 2.332 -0.440", "O 2.053 1.979 -0.835", "O -0.981 0.035 -1.404", "H -1.105 -1.621 1.808", "H -1.105 -2.479 -2.140", "H 1.544 0.187 -0.595", "H 1.445 -2.708 1.334", "H -1.158 0.683 1.769", "H 0.693 -3.768 0.491", "H 2.700 2.310 -0.190", "H -0.774 1.441 -0.894", "H -0.702 2.161 0.561", "H 0.500 2.347 -0.548", "H 2.385 2.259 -1.704", "H -1.847 1.978 2.310", "H -1.921 -0.107 -1.603"], "saddle 4": ["O 1.306 -2.572 -1.105", "Ge 0.657 -1.067 -0.416", "O 0.064 0.138 -1.604", "O -0.318 -1.191 1.082", "O -1.351 -2.146 -1.224", "O 1.463 1.984 1.808", "O -1.839 1.841 -0.508", "O -0.969 1.249 1.819", "O 2.074 -0.252 0.362", "H 2.232 -2.697 -0.835", "H 0.760 0.796 -1.781", "H -1.118 -1.719 0.917", "H -1.137 -2.929 -1.756", "H 1.788 1.229 1.254", "H -1.863 -1.569 -1.815", "H -0.015 1.657 1.850", "H -1.266 1.212 -1.008", "H -2.752 1.559 -0.679", "H -1.389 1.555 0.927", "H -0.793 0.267 1.667", "H 1.644 2.786 1.293", "H 2.821 -0.134 -0.247"]}, "run_times": ["search by a learned potential (OrbMol-v2) plus a model of solvation, 2 runs (13 to 22 atoms): 310 to 1,002 s each on 16 vCPUs (AMD EPYC).", "convergence of saddles, with the descents to their ends, by B3LYP-D4 in C-PCM water, in PySCF, 6 runs (22 atoms): 296 to 547 s each on 8 vCPUs (AMD EPYC, Intel Xeon).", "relaxation of the lowest candidates by B3LYP-D4 in C-PCM water, in PySCF, 5 runs (22 atoms): 199 to 377 s each on 8 vCPUs (AMD EPYC, Intel Xeon).", "vibrations by B3LYP-D4 in C-PCM water, in PySCF, 9 runs (22 atoms): 326 to 577 s each on 16 vCPUs (AMD EPYC, Intel Xeon).", "def2-TZVPD single points in PySCF, in four functionals in SMD water, and in ωB97M-V also in C-PCM and a vacuum, 12 runs (3 to 22 atoms): 18 to 700 s each on 4 vCPUs (AMD EPYC).", "search by a learned potential (OrbMol-v2) plus a model of solvation, 2 runs (3 to 9 atoms): 10 to 198 s each on 4 vCPUs (AMD EPYC, Intel Xeon).", "relaxation of the lowest candidates by B3LYP-D4 in C-PCM water, in PySCF, 3 runs (3 to 13 atoms): 17 to 107 s each on 4 vCPUs (AMD EPYC, Intel Xeon).", "vibrations by B3LYP-D4 in C-PCM water, in PySCF, 3 runs (3 to 13 atoms): 7 to 149 s each on 4 vCPUs (AMD EPYC, Intel Xeon)."]}